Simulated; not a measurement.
{"material": "P4mm PbTiO₃(100) on Fd-3m C(100)", "family": "junctions of semiconductors and insulators", "design": {"substrate": "C", "film": "PbTiO3", "fit": 1}, "method": "One abrupt interface between two stoichiometric slabs in vacuum, at 0 K, with the film strained to the substrate. Indices are on the axes of each space group's standard setting. Each crystal was relaxed beforehand in r²SCAN+rVV10 in VASP. The learned potential PET-MAD ranked its faces and endings, and with D3 chose the arrangement, and but for magnetic metals and some other magnets set the film's thinning and inner displacements and each slab's far face, which DFT holds as they are. r²SCAN+rVV10 in our DFT code (PAW, 480 eV, dipole correction) relaxed up to 6 Å on each side of the interface, and the same atoms of each slab alone, for up to three pairs of endings. The values are those of the pair with the highest work of separation less the cost of its two cuts, which is the potential's less what the bare slabs gain in DFT. A bare slab of diamond, Si, Ge or SiC is then run again, as a single point, from parallel and opposed spins on its atoms that lack a fourth neighbour. If that lowers it by over 0.02 J/m², the joined cell is run from the same start. The bare slab is also started with 2 µB on any atom that has only two neighbours, and relaxed from that. A cell that spin lowers by over 0.005 J/m², and leaves with a force of over 0.3 eV/Å, is relaxed again with it, and each cell's lowest state counts. That is done for the first pair of endings, and for any other that trails it by less than the first's bare slabs gain plus 0.15 J/m², and their ranking then counts each joined cell's gain too. Band edges are those of the unstrained bulk crystals in HSE06, plus any spin–orbit shift, lined up by the atoms' potentials in each slab's middle, and followed to the interface along any field there. The spin–orbit shifts of PbTiO₃ are HSE06's own, on that build. They're how far the whole zone's edges move, against the mean potential, when the coupling is turned on.", "check_against_measurements": {"summary": "The valence offsets were compared with published measurements on 103 pairs, whatever face was measured, and the conduction offsets on 40, many of them derived from measured gaps. They were 0.91 and 0.93 eV off (root mean square). Half of the valence offsets were within 0.38 eV, but 19 missed by over 1 eV, and the worst by 3.9 eV. Sorted afterwards, those with a face that is said to be made neutral by a partly filled plane, or with a warning of a field, did no better than predicting no change, and those with a gap of over 6 eV were about 1.2 eV off. The work and the dipole are unchecked. About a fifth of the library was added after this comparison: most of its magnets, ordered alloys and semimetals, every crystal of over 24 atoms, and those with Pr, Nd or a noble gas.", "properties": {"valence offset": {"bar": "missed, with a mean error in a change of 0.92 eV, against a bar of 0.35 and 1.76 for predicting no change", "least_change_taken_as_resolved": "0.95 eV"}, "conduction offset": {"bar": "missed, with a mean error in a change of 0.70 eV, against a bar of 0.35 and 1.42 for predicting no change", "least_change_taken_as_resolved": "0.95 eV"}}}, "known_limit": "Our DFT code often warns that a k-mesh, which is shifted off Γ, lacks the crystal's symmetry. For 107 bulk crystals with that warning, the HSE06 gaps were within 0.1 eV of VASP's. Its effect on the slabs is untested.", "warnings": ["Nothing tests how far the two crystals would react in time, or whether this interface could be grown. Other faces, endings or oxygen contents can give very different values."], "caution": "Some of these results are doubtful; see the notes after them.", "substrate": {"formula": "C", "space_group": "Fd-3m", "lattice_lengths_A": [3.559, 3.559, 3.559], "face": "(100)", "cells_in_the_ending": 1, "outer_planes_before_relaxing": "C, C at 0.9 Å, C at 1.8 Å, C at 2.7 Å", "hse06_gap_eV": 5.3, "r2scan_rvv10_gap_without_spin_orbit_coupling_eV": 4.34, "spin_orbit_coupling_included": false, "bare_ionisation_energy_eV": null, "bare_electron_affinity_eV": null}, "film": {"formula": "PbTiO3", "space_group": "P4mm", "lattice_lengths_A": [3.895, 3.895, 4.133], "face": "(100)", "cells_in_the_ending": 1, "outer_planes_before_relaxing": "TiO₂, PbO at 1.9 Å", "on_the_relaxed_bare_face": "each element's outermost atom lies at a depth of 0.0 Å for O, 0.1 Å for Ti and 1.8 Å for Pb", "note": "The lattice lengths are the unstrained crystal's, and the bare levels the strained film's.", "hse06_gap_eV": 2.84, "r2scan_rvv10_gap_without_spin_orbit_coupling_eV": 2.0, "spin_orbit_coupling_included": true, "bare_ionisation_energy_eV": 6.18, "bare_electron_affinity_eV": 3.34}, "fit": "2 cells of PbTiO₃(100) on 5 of C(100), with [011] along [01-3], in 31.7 Å² and 140 atoms; the film is strained by +2.1% and −3.7% in the plane and +0.5% along its normal", "values": {"valence_offset_eV": -0.99, "conduction_offset_eV": -3.45, "work_of_separation_J_per_m2": null, "shortest_distance_across_A": 1.41, "interface_dipole_eV": null, "alignment": "staggered (type II), with the lower conduction edge in PbTiO₃ and the higher valence edge in C"}, "standard_errors": {}, "definitions": {"valence_offset_eV": "The film's valence edge less the substrate's.", "conduction_offset_eV": "The film's conduction edge less the substrate's.", "work_of_separation_J_per_m2": "The energy to part the interface into two relaxed slabs, with the film still strained.", "shortest_distance_across_A": "The shortest distance between an atom of the substrate and one of the film.", "interface_dipole_eV": "How far joining raises the film's levels against the substrate's, from where a common vacuum level puts them."}, "search": ["C ends, before relaxing and in one cell of its face, in C, C at 0.9 Å, C at 1.8 Å, C at 2.7 Å", "PbTiO₃ ends, before relaxing and in one cell of its face, in TiO₂, PbO at 1.9 Å", "the far face of C, away from the interface, is capped with hydrogen, which the count of atoms includes"], "other_endings": [], "bonding": "shortest distance across 1.41 Å (O–C, the film's atom first); contacts within 1.17 times their covalent radii and 0.7 Å of both atoms' shortest: O–C 6.3 per nm² at 1.41–1.42 Å, Ti–C 6.3 per nm² at 2.19–2.21 Å", "structure": {"cell_A": [[2.516, 5.033, 0.0], [-5.033, 2.516, 0.0], [0.0, 0.0, 48.0]], "symbols": "C C C C C C C C C C C C C C C C H H C C C C C C C C C C C C C C C C H H C C C C C C C C C C C C C C C C H H C C C C C C C C C C C C C C C C H H C C C C C C C C C C C C C C C C H H Pb O Ti O O Pb O Ti O O Pb O Ti O O Pb O Ti O O Pb O Ti O O Pb O Ti O O Pb O Ti O O Pb O Ti O O Pb O Ti O O Pb O Ti O O", "substrate_atoms": 90, "positions_from_the_learned_potential_A": [[-2.37, 3.78, 8.18], [-2.52, 2.52, 9.02], [-1.26, 2.52, 9.91], [-1.26, 3.77, 10.8], [-2.52, 3.77, 11.69], [-2.52, 2.52, 12.57], [-1.26, 2.52, 13.46], [-1.26, 3.77, 14.35], [-2.52, 3.77, 15.24], [-2.52, 2.52, 16.13], [-1.26, 2.52, 17.02], [-1.25, 3.77, 17.9], [-2.51, 3.81, 18.76], [-2.52, 2.54, 19.57], [-1.34, 2.52, 20.58], [-1.63, 3.77, 21.42], [-2.76, 3.78, 7.16], [-1.36, 3.77, 7.93], [-2.37, 6.29, 8.18], [-2.52, 5.03, 9.02], [-1.26, 5.03, 9.91], [-1.26, 6.29, 10.8], [-2.52, 6.29, 11.69], [-2.52, 5.03, 12.57], [-1.26, 5.03, 13.46], [-1.26, 6.29, 14.35], [-2.52, 6.29, 15.24], [-2.52, 5.03, 16.13], [-1.26, 5.03, 17.02], [-1.26, 6.29, 17.9], [-2.52, 6.32, 18.81], [-2.5, 5.1, 19.68], [-1.26, 5.01, 20.58], [-0.78, 6.3, 21.32], [-2.76, 6.29, 7.16], [-1.36, 6.29, 7.93], [0.15, 1.26, 8.18], [2.51, 5.03, 9.02], [-3.78, 2.52, 9.91], [-3.77, 3.77, 10.8], [-0.0, 1.26, 11.69], [0.0, 0.0, 12.57], [-3.77, 2.52, 13.46], [-3.77, 3.77, 14.35], [-0.0, 1.26, 15.24], [0.0, 0.0, 16.13], [-3.77, 2.52, 17.02], [-3.78, 3.79, 17.91], [-0.0, 1.26, 18.84], [0.01, 0.02, 19.76], [-3.67, 2.54, 20.55], [-3.31, 3.78, 21.43], [-0.25, 1.26, 7.16], [-3.88, 3.77, 7.93], [0.15, 3.78, 8.18], [-0.01, 2.52, 9.02], [1.26, 2.52, 9.91], [1.26, 3.77, 10.8], [-0.0, 3.77, 11.69], [-0.0, 2.52, 12.57], [1.26, 2.52, 13.46], [1.26, 3.77, 14.35], [-0.0, 3.77, 15.24], [-0.0, 2.52, 16.13], [1.26, 2.52, 17.02], [1.26, 3.77, 17.91], [0.0, 3.74, 18.8], [-0.0, 2.49, 19.76], [-3.71, 5.05, 20.64], [1.16, 3.76, 21.55], [-0.25, 3.78, 7.16], [1.15, 3.77, 7.93], [-2.37, 1.26, 8.18], [-0.01, 5.03, 9.02], [1.26, 5.03, 9.91], [-1.26, 1.26, 10.8], [-0.0, 6.29, 11.69], [-0.0, 5.03, 12.57], [1.26, 5.03, 13.46], [-1.26, 1.26, 14.35], [-0.0, 6.29, 15.24], [-0.0, 5.03, 16.13], [1.26, 5.03, 17.02], [-1.25, 1.25, 17.91], [-0.0, 6.27, 18.76], [-0.02, 4.95, 19.65], [1.21, 5.01, 20.64], [-1.84, 1.25, 21.2], [-0.25, 6.29, 7.16], [-1.36, 1.26, 7.93], [-2.44, 4.77, 40.79], [-1.38, 6.76, 40.84], [-3.8, 1.99, 38.99], [-1.96, 2.35, 38.96], [0.46, 1.14, 38.96], [-2.49, 4.65, 36.94], [-1.38, 6.76, 36.97], [-3.79, 2.0, 35.03], [-1.98, 2.36, 35.03], [0.5, 1.14, 35.03], [-2.47, 4.63, 33.07], [-1.39, 6.78, 33.07], [-3.79, 2.0, 31.11], [-1.98, 2.36, 31.12], [0.5, 1.14, 31.11], [-2.47, 4.63, 29.16], [-1.39, 6.78, 29.16], [-3.82, 1.98, 27.24], [-2.01, 2.41, 27.11], [0.51, 1.15, 27.29], [-2.6, 4.6, 25.31], [-1.64, 6.94, 25.21], [-3.6, 1.9, 23.4], [-1.86, 2.33, 23.63], [-3.99, 3.68, 22.67], [-1.18, 0.99, 40.79], [-0.12, 2.98, 40.84], [-0.02, 3.25, 38.99], [-3.22, 6.12, 38.96], [-0.8, 4.91, 38.96], [-1.23, 0.87, 36.94], [-0.13, 2.99, 36.97], [-0.02, 3.25, 35.03], [1.8, 3.62, 35.03], [-0.76, 4.92, 35.03], [-1.22, 0.85, 33.07], [-0.13, 3.0, 33.07], [-0.02, 3.25, 31.11], [1.8, 3.62, 31.12], [-0.76, 4.92, 31.11], [-1.22, 0.85, 29.16], [-0.13, 3.0, 29.16], [-0.01, 3.24, 27.14], [1.81, 3.64, 27.27], [-0.74, 4.94, 27.11], [-1.22, 0.8, 25.35], [0.11, 2.89, 25.28], [-0.24, 3.43, 23.1], [1.78, 3.82, 22.79], [-0.72, 5.03, 23.68]], "relaxed_positions_A": [[-2.37, 3.78, 8.18], [-2.52, 2.52, 9.02], [-1.26, 2.52, 9.91], [-1.26, 3.77, 10.8], [-2.52, 3.77, 11.69], [-2.52, 2.52, 12.57], [-1.26, 2.52, 13.46], [-1.26, 3.77, 14.35], [-2.52, 3.77, 15.24], [-2.52, 2.52, 16.13], [-1.26, 2.52, 17.02], [-1.26, 3.77, 17.9], [-2.51, 3.81, 18.76], [-2.53, 2.54, 19.57], [-1.34, 2.52, 20.58], [-1.62, 3.77, 21.42], [-2.76, 3.78, 7.16], [-1.36, 3.77, 7.93], [-2.37, 6.29, 8.18], [-2.52, 5.03, 9.02], [-1.26, 5.03, 9.91], [-1.26, 6.29, 10.8], [-2.52, 6.29, 11.69], [-2.52, 5.03, 12.57], [-1.26, 5.03, 13.46], [-1.26, 6.29, 14.35], [-2.52, 6.29, 15.24], [-2.52, 5.03, 16.13], [-1.26, 5.03, 17.02], [-1.27, 6.29, 17.9], [-2.52, 6.31, 18.82], [-2.51, 5.09, 19.69], [-1.26, 5.01, 20.58], [-0.78, 6.29, 21.31], [-2.76, 6.29, 7.16], [-1.36, 6.29, 7.93], [0.15, 1.26, 8.18], [2.51, 5.03, 9.02], [-3.78, 2.52, 9.91], [-3.77, 3.77, 10.8], [-0.0, 1.26, 11.69], [0.0, 0.0, 12.57], [-3.77, 2.52, 13.46], [-3.77, 3.77, 14.35], [0.0, 1.26, 15.24], [0.0, 0.0, 16.13], [-3.77, 2.52, 17.02], [-3.78, 3.78, 17.91], [-0.0, 1.25, 18.85], [0.01, 0.02, 19.77], [-3.68, 2.54, 20.56], [-3.33, 3.78, 21.44], [-0.25, 1.26, 7.16], [-3.88, 3.77, 7.93], [0.15, 3.78, 8.18], [-0.01, 2.52, 9.02], [1.26, 2.52, 9.91], [1.26, 3.77, 10.8], [-0.0, 3.77, 11.69], [0.0, 2.52, 12.57], [1.26, 2.52, 13.46], [1.26, 3.77, 14.35], [0.0, 3.77, 15.24], [0.0, 2.52, 16.13], [1.26, 2.52, 17.02], [1.26, 3.77, 17.91], [0.01, 3.73, 18.8], [-0.0, 2.49, 19.76], [-3.72, 5.05, 20.65], [1.15, 3.76, 21.56], [-0.25, 3.78, 7.16], [1.15, 3.77, 7.93], [-2.37, 1.26, 8.18], [-0.01, 5.03, 9.02], [1.26, 5.03, 9.91], [-1.26, 1.26, 10.8], [-0.0, 6.29, 11.69], [0.0, 5.03, 12.57], [1.26, 5.03, 13.46], [-1.26, 1.26, 14.35], [0.0, 6.29, 15.24], [0.0, 5.03, 16.13], [1.26, 5.03, 17.02], [-1.25, 1.25, 17.91], [-0.01, 6.27, 18.77], [-0.03, 4.95, 19.65], [1.2, 4.99, 20.65], [-1.86, 1.25, 21.17], [-0.25, 6.29, 7.16], [-1.36, 1.26, 7.93], [-2.45, 4.75, 40.77], [-1.4, 6.74, 40.82], [-3.82, 1.97, 38.97], [-1.98, 2.33, 38.95], [0.44, 1.12, 38.95], [-2.51, 4.63, 36.93], [-1.4, 6.74, 36.95], [-3.81, 1.98, 35.01], [-1.99, 2.34, 35.02], [0.48, 1.12, 35.02], [-2.49, 4.61, 33.06], [-1.41, 6.76, 33.06], [-3.81, 1.98, 31.1], [-1.99, 2.34, 31.1], [0.48, 1.12, 31.1], [-2.49, 4.61, 29.14], [-1.41, 6.76, 29.14], [-3.84, 1.97, 27.22], [-2.03, 2.4, 27.09], [0.48, 1.13, 27.28], [-2.6, 4.54, 25.27], [-1.65, 6.94, 25.2], [-3.64, 1.85, 23.39], [-1.86, 2.29, 23.57], [-4.03, 3.68, 22.68], [-1.2, 0.98, 40.77], [-0.14, 2.97, 40.82], [-0.04, 3.23, 38.97], [-3.24, 6.1, 38.95], [-0.82, 4.89, 38.95], [-1.25, 0.85, 36.93], [-0.14, 2.97, 36.95], [-0.04, 3.23, 35.01], [1.78, 3.6, 35.02], [-0.78, 4.9, 35.02], [-1.23, 0.83, 33.06], [-0.15, 2.98, 33.06], [-0.04, 3.23, 31.1], [1.78, 3.6, 31.1], [-0.78, 4.9, 31.1], [-1.23, 0.83, 29.14], [-0.15, 2.98, 29.14], [-0.02, 3.21, 27.12], [1.8, 3.62, 27.26], [-0.76, 4.93, 27.07], [-1.27, 0.73, 25.32], [0.1, 2.89, 25.25], [-0.25, 3.37, 23.11], [1.82, 3.83, 22.79], [-0.72, 5.02, 23.69]], "largest_force_eV_per_A": 0.231}, "spins_of_the_dangling_bonds": ["from a start with 2 µB on any atom with only two neighbours, and in our DFT code's spheres, the 5 atoms with dangling bonds on C's joining face keep 0.16 to 0.64 µB, of both signs, when it's bare, and next to none in the joined cell, which started with parallel spins", "spin on the dangling bonds of its joining face lowers C's bare slab by 0.17 J/m², once it's relaxed again", "starting the dangling bonds with spin lowers the joined cell by next to nothing"], "notes_on_the_results": {"warnings": ["Alone, the slab of C has states deep in its gap, as a face that isn't fully reconstructed does. Its bare levels, the dipole and the work may therefore be far from a real surface's, and so may the line-up where the crystals hardly bond.", "In the joined cell, through much of the slab of PbTiO₃, some distances between neighbours have changed by about 0.3 Å beyond any strain, so it may no longer have the structure that is named.", "The dangling bonds' spins were started only in the collinear ways that the method names, on structures that were found without them. r²SCAN often favours magnetism too much, and the real face may have none.", "The bare face of C has an atom with only two neighbours. Such an atom's two spins can lie parallel or paired at nearly the same energy, with quite different levels.", "DFT also relaxed another pair of endings, which ranked 0.88 J/m² behind before those spins were tried. That is more than the spins are likely to make up, so it wasn't run with them, and its values aren't given.", "The comparison with measurements had no search of the whole zone, and took every spin–orbit shift from r²SCAN, so it doesn't test how the edges of PbTiO₃ are found here."], "why_null": "Values of bare_ionisation_energy_eV, bare_electron_affinity_eV, work_of_separation_J_per_m2 and interface_dipole_eV that aren't known to be sound are left out."}, "run_times": ["structure search with the learned potential PET-MAD and D3 (140 atoms): 869 s on 16 vCPUs (AMD EPYC).", "r²SCAN+rVV10 potentials and edges of a bulk crystal in our DFT code, 2 runs (2 to 5 atoms): 4 to 7 s each on 16 vCPUs (AMD EPYC).", "HSE06 band edges of a bulk crystal in our DFT code, 2 runs (2 to 5 atoms): 4 to 10 s each on 16 vCPUs (AMD EPYC).", "r²SCAN+rVV10 relaxation of a slab in our DFT code, 6 runs (50 to 140 atoms): 55 to 3,288 s each on 16 vCPUs (AMD EPYC, Intel Xeon).", "r²SCAN+rVV10 single point of a slab in our DFT code, 5 runs (50 to 140 atoms): 16 to 71 s each on 16 vCPUs (AMD EPYC).", "r²SCAN+rVV10 single point of a slab, from further starts of its spins, in our DFT code, 6 runs (90 to 140 atoms): 37 to 188 s each on 16 vCPUs (AMD EPYC, Intel Xeon).", "r²SCAN+rVV10 relaxation of a slab, from further starts of its spins, in our DFT code, 4 runs (90 atoms): 257 to 632 s each on 16 vCPUs (AMD EPYC, Intel Xeon).", "HSE06 band edges of C, at listed points and over the zone, in our DFT code (2 atoms): 6 s on 16 vCPUs (AMD EPYC).", "HSE06 band edges of PbTiO₃, at listed points and over the zone, in our DFT code (5 atoms): 12 s on 16 vCPUs (AMD EPYC).", "HSE06 band edges of PbTiO₃ over the zone, without and with spin–orbit coupling, each started from r²SCAN, in our DFT code (5 atoms): 39 s on 16 vCPUs (Intel Xeon)."]}